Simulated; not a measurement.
{"material": "Pnnm Pd₂B(110) on P-42₁m BaSe₃(100)", "family": "metals on semiconductors and insulators", "design": {"substrate": "BaSe3", "film": "Pd2B", "fit": 1}, "method": "One abrupt interface between two stoichiometric slabs in vacuum, at 0 K, with the film strained to the substrate. Indices are on the axes of each space group's standard setting. Each crystal was relaxed beforehand in r²SCAN+rVV10 in VASP. The learned potential PET-MAD ranked its faces and endings, and with D3 chose the arrangement, and but for magnetic metals and some other magnets set the film's thinning and inner displacements and each slab's far face, which DFT holds as they are. r²SCAN+rVV10 in our DFT code (PAW, 480 eV, dipole correction) relaxed up to 6 Å on each side of the interface, and the same atoms of each slab alone, for up to three pairs of endings. The values are those of the pair with the highest work of separation less the cost of its two cuts, which is the potential's less what the bare slabs gain in DFT. Band edges are those of the unstrained bulk crystals in HSE06, plus any spin–orbit shift from r²SCAN in VASP, lined up by the atoms' potentials in each slab's middle, and followed to the interface along any field there.", "check_against_measurements": {"summary": "The barriers were compared with published measurements on 249 pairs, whatever face was measured and with a pair's two barriers related by its measured gap, and were 0.45 eV off for electrons and 0.53 for holes (root mean square), with the largest misses on wide gaps. Their differences between two substrates under one metal beat predicting none, though for electrons only narrowly without the gaps of over 5 eV, but those between two metals on one substrate didn't: they were 0.44 eV off against 0.38, though 70% of those measured at 0.2 eV or more had the right sign. The works were compared with those of 62 pairs, mostly from liquid drops on ceramics or glass and then raised by 28% (the median by which the solid metals' calculated surface energies exceed their liquids' measured surface tensions), and were 0.76 J/m² too high on average, most of all on nitrides, SiC and diamond, and their differences were worse than predicting none (1.04 against 0.54 J/m²). The dipole is unchecked. Where two metals' barriers were calculated to differ by 0.65 eV or more, the measured difference was typically a third of that, so a ranking of metals is the calculation's, and may not hold in real contacts. The 25 electron barriers that were calculated at 0.6 eV or less, with 1.5 eV or more for holes, were 0.5 eV too low on average. About a fifth of the library was added after this comparison: most of its magnets, ordered alloys and semimetals, every crystal of over 24 atoms, and those with Pr, Nd or a noble gas. Eleven electron barriers with those metals, seven of them Cr's, were then 0.77 eV off, or 0.43 without Cr on BN, which was 2.2 eV too low. Three more were stopped unfinished.", "properties": {"electron barrier": {"bar": "missed, with an error in a change of substrate of 0.63 eV, against a bar of 0.40 and 1.31 for predicting no change", "least_change_taken_as_resolved": "0.65 eV"}, "hole barrier": {"bar": "missed, with an error in a change of substrate of 0.80 eV, against a bar of 0.40 and 1.71 for predicting no change", "least_change_taken_as_resolved": "0.8 eV"}}, "failed": {"a barrier's change between two metals on one substrate": "an error of 0.44 eV, against a bar of 0.40 and 0.38 for predicting no change", "work of separation": "an error in a change of 1.04 J/m², against a bar of 0.45 and 0.54 for predicting no change"}}, "known_limit": "Against measurements of liquid metals on crystals with a gap, this method's works of separation did worse than predicting no change. They are those of ideal, clean faces, and can be many times the measured ones, above all on diamond, SiC and nitrides.", "warnings": ["Nothing tests how far the two crystals would react in time, or whether this interface could be grown. Other faces, endings or oxygen contents can give very different values."], "caution": "Some of these results are doubtful; see the notes after them.", "substrate": {"formula": "BaSe3", "space_group": "P-42_1m", "lattice_lengths_A": [7.308, 7.308, 4.229], "face": "(100)", "cells_in_the_ending": 1, "outer_planes_before_relaxing": "Se, BaSe at 1.4 Å, Se at 2.8 Å", "on_the_relaxed_bare_face": "each element's outermost atom lies at a depth of 0.0 Å for Se and 1.7 Å for Ba", "hse06_gap_eV": 1.86, "r2scan_rvv10_gap_without_spin_orbit_coupling_eV": 1.33, "spin_orbit_coupling_included": true, "bare_ionisation_energy_eV": 5.93, "bare_electron_affinity_eV": 4.07}, "film": {"formula": "Pd2B", "space_group": "Pnnm", "lattice_lengths_A": [4.702, 5.133, 3.137], "face": "(110)", "cells_in_the_ending": 1, "outer_planes_before_relaxing": "Pd, Pd at 1.1 Å, B₂ at 1.4 Å, Pd at 1.7 Å", "on_the_relaxed_bare_face": "each element's outermost atom lies at a depth of 0.0 Å for Pd and 1.2 Å for B", "note": "The lattice lengths are the unstrained crystal's, and the bare levels the strained film's.", "bare_work_function_eV": 4.42}, "fit": "4 cells of Pd₂B(110) on 3 of BaSe₃(100), with [1-10] along [010], in 92.7 Å² and 180 atoms; the film is strained by +5.0% and +1.1% in the plane and −1.6% along its normal", "values": {"electron_barrier_eV": 0.7, "hole_barrier_eV": 1.16, "work_of_separation_J_per_m2": 1.52, "shortest_distance_across_A": 1.98, "interface_dipole_eV": -0.35}, "standard_errors": {}, "definitions": {"electron_barrier_eV": "The substrate's conduction edge less the Fermi level.", "hole_barrier_eV": "The Fermi level less the substrate's valence edge.", "work_of_separation_J_per_m2": "The energy to part the interface into two relaxed slabs, with the film still strained.", "shortest_distance_across_A": "The shortest distance between an atom of the substrate and one of the film.", "interface_dipole_eV": "How far joining raises the film's levels against the substrate's, from where a common vacuum level puts them."}, "search": ["the learned potential PET-MAD, with D3's dispersion, relaxed 32 placings, and has a work of separation of 1.56 J/m² for this one", "BaSe₃ ends, before relaxing and in one cell of its face, in Se, BaSe at 1.4 Å, Se at 2.8 Å", "Pd₂B ends, before relaxing and in one cell of its face, in Pd, Pd at 1.1 Å, B₂ at 1.4 Å, Pd at 1.7 Å"], "other_endings": [], "bonding": "shortest distance across 1.98 Å (B–Se, the film's atom first); contacts within 1.17 times their covalent radii and 0.7 Å of both atoms' shortest: B–Se 3.2 per nm² at 1.98–2.01 Å, Pd–Se 10.8 per nm² at 2.50–2.97 Å", "structure": {"cell_A": [[0.0, 7.308, 0.0], [-12.686, 0.0, 0.0], [0.0, 0.0, 51.84]], "symbols": "Se Ba Se Se Se Ba Se Se Se Ba Se Se Se Ba Se Se Se Ba Se Se Se Ba Se Se Se Ba Se Se Se Ba Se Se Se Ba Se Se Se Ba Se Se Se Ba Se Se Se Ba Se Se Se Ba Se Se Se Ba Se Se Se Ba Se Se Se Ba Se Se Se Ba Se Se Se Ba Se Se Se Ba Se Se Se Ba Se Se Se Ba Se Se Pd Pd B B Pd Pd Pd Pd B B Pd Pd Pd Pd B B Pd Pd Pd Pd B B Pd Pd Pd Pd B B Pd Pd Pd Pd B B Pd Pd Pd Pd B B Pd Pd Pd Pd B B Pd Pd Pd Pd B B Pd Pd Pd Pd B B Pd Pd Pd Pd B B Pd Pd Pd Pd B B Pd Pd Pd Pd B B Pd Pd Pd Pd B B Pd Pd Pd Pd B B Pd Pd Pd Pd B B Pd Pd", "substrate_atoms": 84, "positions_from_the_learned_potential_A": [[-6.35, 2.01, 6.65], [-8.43, 0.09, 8.35], [-7.68, 3.45, 7.95], [-6.38, 4.96, 9.34], [-6.28, 1.46, 10.43], [-8.44, 3.71, 11.74], [-4.96, 0.04, 11.82], [-6.28, 5.91, 13.17], [-6.4, 2.26, 14.03], [-8.46, 0.0, 15.43], [-7.73, 3.65, 15.43], [-6.4, 5.05, 16.82], [-6.28, 1.4, 17.68], [-8.46, 3.65, 19.08], [-4.95, 0.0, 19.08], [-6.28, 5.91, 20.48], [-6.4, 2.26, 21.34], [-8.46, 0.0, 22.73], [-7.73, 3.65, 22.73], [-6.4, 5.05, 24.13], [-6.28, 1.4, 24.99], [-8.48, 3.66, 26.34], [-4.98, 7.26, 26.36], [-6.26, 5.89, 27.87], [-6.47, 2.42, 28.61], [-8.49, 0.32, 29.64], [-7.46, 3.78, 30.33], [-6.26, 7.25, 31.88], [-2.12, 2.01, 6.65], [-4.21, 0.09, 8.35], [-3.45, 3.45, 7.95], [-2.15, 4.96, 9.34], [-2.06, 1.46, 10.43], [-4.21, 3.71, 11.74], [-0.73, 0.04, 11.82], [-2.06, 5.91, 13.17], [-2.17, 2.26, 14.03], [-4.23, 0.0, 15.43], [-3.5, 3.65, 15.43], [-2.17, 5.05, 16.82], [-2.06, 1.4, 17.68], [-4.23, 3.65, 19.08], [-0.72, 0.0, 19.08], [-2.06, 5.91, 20.48], [-2.17, 2.26, 21.34], [-4.23, 0.0, 22.73], [-3.5, 3.65, 22.73], [-2.17, 5.05, 24.13], [-2.06, 1.4, 24.99], [-4.21, 3.66, 26.42], [-0.75, 7.27, 26.39], [-1.99, 5.85, 27.9], [-2.0, 2.28, 28.51], [-4.14, 0.36, 29.63], [-3.2, 3.64, 30.06], [-2.24, 6.08, 31.84], [-10.58, 2.01, 6.65], [-12.66, 0.09, 8.35], [-11.91, 3.45, 7.95], [-10.61, 4.96, 9.34], [-10.51, 1.46, 10.43], [-12.67, 3.71, 11.74], [-9.19, 0.04, 11.82], [-10.51, 5.91, 13.17], [-10.63, 2.26, 14.03], [0.0, 0.0, 15.43], [-11.96, 3.65, 15.43], [-10.63, 5.05, 16.82], [-10.51, 1.4, 17.68], [0.0, 3.65, 19.08], [-9.18, 0.0, 19.08], [-10.51, 5.91, 20.48], [-10.63, 2.26, 21.34], [0.0, 0.0, 22.73], [-11.96, 3.65, 22.73], [-10.63, 5.05, 24.13], [-10.51, 1.4, 24.99], [-0.02, 3.69, 26.28], [-9.25, 7.2, 26.34], [-10.53, 5.82, 27.86], [-10.76, 2.22, 28.46], [-12.63, 0.18, 29.95], [-11.21, 3.57, 30.37], [-10.19, 6.08, 31.86], [-9.39, 7.13, 45.19], [-10.98, 2.25, 44.13], [-9.39, 3.66, 43.98], [-10.97, 7.3, 43.93], [-10.97, 5.04, 43.75], [-9.39, 0.22, 42.53], [-9.39, 3.13, 41.9], [-10.97, 5.57, 40.83], [-9.39, 7.0, 40.53], [-10.98, 3.34, 40.54], [-10.97, 1.12, 40.27], [-9.39, 3.55, 39.18], [-9.39, 6.47, 38.5], [-10.96, 1.66, 37.45], [-9.4, 3.07, 37.13], [-10.97, 6.74, 37.17], [-10.98, 4.5, 36.87], [-9.43, 6.9, 35.79], [-9.42, 2.68, 35.06], [-11.07, 5.03, 34.1], [-9.37, 6.52, 33.64], [-10.98, 2.86, 33.65], [-11.03, 0.63, 33.54], [-9.39, 2.96, 32.3], [-12.56, 7.13, 45.19], [-1.46, 2.25, 44.13], [-12.56, 3.66, 43.98], [-1.46, 7.3, 43.93], [-1.46, 5.04, 43.75], [-12.56, 0.22, 42.53], [-12.56, 3.13, 41.9], [-1.46, 5.57, 40.83], [-12.56, 7.0, 40.53], [-1.46, 3.34, 40.54], [-1.46, 1.12, 40.27], [-12.56, 3.55, 39.18], [-12.56, 6.47, 38.5], [-1.47, 1.66, 37.45], [-12.56, 3.06, 37.14], [-1.47, 6.73, 37.17], [-1.45, 4.49, 36.86], [-12.56, 7.12, 35.86], [-12.54, 2.62, 35.09], [-1.37, 5.02, 34.08], [-12.56, 6.5, 33.91], [-1.44, 2.83, 33.71], [-1.4, 0.61, 33.54], [-12.57, 2.82, 32.35], [-3.05, 7.13, 45.19], [-4.63, 2.25, 44.13], [-3.05, 3.66, 43.98], [-4.63, 7.3, 43.93], [-4.63, 5.04, 43.75], [-3.04, 0.22, 42.53], [-3.05, 3.13, 41.9], [-4.63, 5.57, 40.83], [-3.05, 7.0, 40.53], [-4.63, 3.34, 40.54], [-4.63, 1.12, 40.27], [-3.05, 3.55, 39.18], [-3.05, 6.47, 38.5], [-4.63, 1.61, 37.37], [-3.04, 3.06, 37.14], [-4.63, 6.7, 37.13], [-4.63, 4.46, 36.91], [-3.01, 6.87, 35.78], [-3.01, 2.62, 35.1], [-4.61, 5.07, 34.12], [-3.07, 6.5, 33.6], [-4.61, 2.9, 33.74], [-4.58, 0.66, 33.74], [-3.04, 2.85, 32.4], [-6.22, 7.13, 45.19], [-7.8, 2.25, 44.13], [-6.22, 3.66, 43.98], [-7.8, 7.3, 43.93], [-7.8, 5.04, 43.75], [-6.22, 0.22, 42.53], [-6.22, 3.13, 41.9], [-7.8, 5.57, 40.83], [-6.22, 7.0, 40.53], [-7.8, 3.34, 40.54], [-7.8, 1.12, 40.27], [-6.22, 3.55, 39.18], [-6.22, 6.47, 38.5], [-7.82, 1.62, 37.37], [-6.22, 3.02, 37.16], [-7.81, 6.71, 37.13], [-7.8, 4.47, 36.91], [-6.22, 6.89, 35.8], [-6.22, 2.68, 35.1], [-7.83, 5.09, 34.12], [-6.22, 6.37, 33.65], [-7.82, 2.92, 33.69], [-7.87, 0.7, 33.74], [-6.22, 3.3, 32.47]], "relaxed_positions_A": [[-6.35, 2.01, 6.65], [-8.43, 0.09, 8.35], [-7.68, 3.45, 7.95], [-6.38, 4.96, 9.34], [-6.28, 1.46, 10.43], [-8.44, 3.71, 11.74], [-4.96, 0.04, 11.82], [-6.28, 5.91, 13.17], [-6.4, 2.26, 14.03], [-8.46, 0.0, 15.43], [-7.73, 3.65, 15.43], [-6.4, 5.05, 16.82], [-6.28, 1.4, 17.68], [-8.46, 3.65, 19.08], [-4.95, 0.0, 19.08], [-6.28, 5.91, 20.48], [-6.4, 2.26, 21.34], [-8.46, 0.0, 22.73], [-7.73, 3.65, 22.73], [-6.4, 5.05, 24.13], [-6.28, 1.4, 24.99], [-8.48, 3.66, 26.36], [-4.96, 7.27, 26.33], [-6.27, 5.93, 27.82], [-6.47, 2.43, 28.59], [-8.48, 0.33, 29.63], [-7.39, 3.84, 30.3], [-6.26, 7.33, 31.87], [-2.12, 2.01, 6.65], [-4.21, 0.09, 8.35], [-3.45, 3.45, 7.95], [-2.15, 4.96, 9.34], [-2.06, 1.46, 10.43], [-4.21, 3.71, 11.74], [-0.73, 0.04, 11.82], [-2.06, 5.91, 13.17], [-2.17, 2.26, 14.03], [-4.23, 0.0, 15.43], [-3.5, 3.65, 15.43], [-2.17, 5.05, 16.82], [-2.06, 1.4, 17.68], [-4.23, 3.65, 19.08], [-0.72, 0.0, 19.08], [-2.06, 5.91, 20.48], [-2.17, 2.26, 21.34], [-4.23, 0.0, 22.73], [-3.5, 3.65, 22.73], [-2.17, 5.05, 24.13], [-2.06, 1.4, 24.99], [-4.2, 3.65, 26.46], [-0.72, 7.28, 26.36], [-1.98, 5.88, 27.86], [-1.98, 2.27, 28.54], [-4.15, 0.35, 29.61], [-3.26, 3.64, 30.0], [-2.32, 6.12, 31.85], [-10.58, 2.01, 6.65], [-12.66, 0.09, 8.35], [-11.91, 3.45, 7.95], [-10.61, 4.96, 9.34], [-10.51, 1.46, 10.43], [-12.67, 3.71, 11.74], [-9.19, 0.04, 11.82], [-10.51, 5.91, 13.17], [-10.63, 2.26, 14.03], [0.0, 0.0, 15.43], [-11.96, 3.65, 15.43], [-10.63, 5.05, 16.82], [-10.51, 1.4, 17.68], [0.0, 3.65, 19.08], [-9.18, 0.0, 19.08], [-10.51, 5.91, 20.48], [-10.63, 2.26, 21.34], [0.0, 0.0, 22.73], [-11.96, 3.65, 22.73], [-10.63, 5.05, 24.13], [-10.51, 1.4, 24.99], [-0.02, 3.67, 26.31], [-9.23, 7.22, 26.34], [-10.53, 5.85, 27.83], [-10.77, 2.2, 28.47], [-12.61, 0.13, 30.02], [-11.26, 3.59, 30.34], [-10.08, 6.06, 31.88], [-9.39, 7.06, 45.2], [-10.98, 2.18, 44.14], [-9.39, 3.59, 43.99], [-10.98, 7.23, 43.94], [-10.98, 4.97, 43.76], [-9.39, 0.15, 42.54], [-9.39, 3.06, 41.91], [-10.98, 5.5, 40.84], [-9.39, 6.93, 40.54], [-10.98, 3.27, 40.55], [-10.98, 1.05, 40.28], [-9.39, 3.48, 39.19], [-9.39, 6.4, 38.51], [-10.95, 1.62, 37.44], [-9.39, 3.05, 37.16], [-10.97, 6.68, 37.19], [-10.99, 4.46, 36.89], [-9.42, 6.88, 35.82], [-9.42, 2.71, 35.09], [-11.08, 5.09, 34.14], [-9.38, 6.54, 33.69], [-10.99, 2.88, 33.72], [-11.0, 0.67, 33.56], [-9.41, 3.06, 32.33], [-12.56, 7.06, 45.2], [-1.46, 2.18, 44.14], [-12.57, 3.59, 43.99], [-1.46, 7.23, 43.94], [-1.46, 4.97, 43.76], [-12.56, 0.15, 42.54], [-12.56, 3.06, 41.91], [-1.46, 5.5, 40.84], [-12.56, 6.93, 40.54], [-1.46, 3.27, 40.55], [-1.46, 1.05, 40.28], [-12.56, 3.48, 39.19], [-12.56, 6.4, 38.51], [-1.49, 1.61, 37.43], [-12.56, 3.02, 37.16], [-1.47, 6.68, 37.19], [-1.45, 4.47, 36.89], [-12.57, 7.1, 35.89], [-12.57, 2.64, 35.1], [-1.37, 5.07, 34.1], [-12.57, 6.58, 33.93], [-1.44, 2.89, 33.71], [-1.43, 0.68, 33.56], [-12.54, 2.87, 32.36], [-3.05, 7.06, 45.2], [-4.63, 2.18, 44.14], [-3.05, 3.59, 43.99], [-4.63, 7.23, 43.94], [-4.63, 4.97, 43.76], [-3.05, 0.15, 42.54], [-3.05, 3.06, 41.91], [-4.63, 5.5, 40.84], [-3.05, 6.93, 40.54], [-4.64, 3.27, 40.55], [-4.63, 1.05, 40.28], [-3.05, 3.48, 39.19], [-3.05, 6.4, 38.51], [-4.64, 1.59, 37.34], [-3.05, 3.05, 37.16], [-4.63, 6.69, 37.15], [-4.63, 4.46, 36.95], [-3.02, 6.87, 35.8], [-3.02, 2.71, 35.1], [-4.64, 5.11, 34.09], [-3.07, 6.54, 33.66], [-4.61, 2.93, 33.75], [-4.58, 0.71, 33.77], [-3.05, 2.93, 32.38], [-6.22, 7.06, 45.2], [-7.81, 2.18, 44.14], [-6.22, 3.59, 43.99], [-7.8, 7.23, 43.94], [-7.81, 4.97, 43.76], [-6.22, 0.15, 42.54], [-6.22, 3.06, 41.91], [-7.8, 5.5, 40.84], [-6.22, 6.93, 40.54], [-7.81, 3.27, 40.55], [-7.81, 1.05, 40.28], [-6.22, 3.48, 39.19], [-6.22, 6.4, 38.51], [-7.8, 1.6, 37.35], [-6.22, 3.03, 37.18], [-7.81, 6.69, 37.16], [-7.81, 4.46, 36.95], [-6.22, 6.86, 35.81], [-6.22, 2.76, 35.1], [-7.8, 5.12, 34.11], [-6.22, 6.47, 33.65], [-7.84, 2.93, 33.73], [-7.87, 0.73, 33.8], [-6.24, 3.19, 32.44]], "largest_force_eV_per_A": 0.047}, "notes_on_the_results": {"warnings": ["The joined cell has rearranged, moving an atom of Se in BaSe₃ by 2.3 Å, and another search could end elsewhere.", "The crystals have begun to react or mix, and the values include that. These atoms have lost at least half of their shortest bonds to their own crystal, and are bonded to the other: 3 Se of BaSe₃ (from Se to Pd) and 3 Se of BaSe₃ (from Se to B)."]}, "run_times": ["structure search with the learned potential PET-MAD and D3 (180 atoms): 230 s on 16 vCPUs (Intel Xeon).", "r²SCAN+rVV10 potentials and edges of a bulk crystal in our DFT code (8 atoms): 6 s on 16 vCPUs (AMD EPYC).", "HSE06 band edges of a bulk crystal in our DFT code (8 atoms): 23 s on 16 vCPUs (AMD EPYC).", "r²SCAN+rVV10 relaxation of a slab in our DFT code, 3 runs (84 to 180 atoms): 103 to 524 s each on 16 vCPUs (AMD EPYC, Intel Xeon).", "r²SCAN+rVV10 single point of a slab in our DFT code (180 atoms): 247 s on 60 vCPUs (AMD EPYC).", "r²SCAN+rVV10 single point of a slab in our DFT code, 2 runs (84 to 96 atoms): 153 to 284 s each on 16 vCPUs (Intel Xeon)."]}